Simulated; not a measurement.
{"material": "amorphous Si₅₅Y₃₇Mg₈ oxide", "family": "silicate, aluminate and oxynitride glasses", "design": {"Al": 0, "Mg": 8, "Sr": 0, "La": 0, "Y": 37, "Sc": 0, "Ta": 0, "Ti": 0, "nitrogen": 0}, "nominal_atomic_percent": {"Si": 20.11, "Y": 13.53, "Mg": 2.92, "O": 63.44}, "method": "One small cell of this glass, which a learned potential quenched from the melt. r²SCAN in the DFT code relaxed the atoms without spin, in a cell whose volume the potential had set, and HSE06 was run on the result. A gap lies between a cell's highest filled and lowest empty levels at Γ, so tail and defect states count. The formation energy is from the elements' crystals and O₂ and N₂ molecules, with no correction. The quench is many orders of magnitude faster than any real melt's, and the glass has no hydrogen or pores, so a deposited film may be denser or lighter. This composition may crystallise or unmix when it is really melted.", "check_against_measurements": "None of these values has been checked against measurements.", "atoms_in_the_cell": {"Mg": 2, "O": 52, "Si": 16, "Y": 12}, "shows_crystalline_order": false, "formation_energy_ev_per_atom": -3.287, "r2scan_gap_ev": 4.562, "hse06_gap_ev": 5.622, "relaxation": {"converged": true, "steps": 7, "energy_change_ev": -0.097, "largest_force_left_ev_per_angstrom": 0.056}, "structure_from_the_learned_potential": {"cubic_cell_side_angstrom": 10.398, "positions_angstrom": {"Mg": [[2.679, 8.6, 7.266], [8.843, 1.632, 8.062]], "O": [[10.089, 7.827, 5.907], [0.943, 2.506, 1.526], [7.38, 1.544, 9.367], [7.849, 8.297, 4.835], [8.082, 5.927, 6.198], [6.292, 10.393, 0.736], [2.506, 2.063, 9.581], [8.192, 1.593, 1.869], [5.764, 3.137, 2.246], [8.464, 9.548, 2.25], [9.756, 8.579, 9.235], [1.761, 4.632, 6.087], [6.026, 3.081, 7.028], [9.176, 6.082, 9.131], [2.212, 2.129, 6.479], [9.949, 0.086, 7.382], [5.741, 5.175, 4.065], [3.403, 10.058, 3.607], [9.463, 6.336, 3.937], [9.576, 4.183, 0.451], [5.214, 1.089, 5.56], [2.141, 6.739, 7.316], [1.546, 8.093, 3.077], [4.18, 5.86, 2.083], [6.222, 0.211, 3.295], [4.668, 8.786, 6.892], [0.952, 4.699, 8.712], [0.571, 0.0, 3.773], [3.509, 4.629, 8.224], [1.552, 5.364, 2.952], [6.949, 2.932, 4.57], [10.128, 7.306, 1.102], [0.365, 3.052, 4.529], [6.125, 4.541, 9.781], [1.429, 9.404, 0.95], [2.236, 6.765, 0.834], [8.889, 3.618, 8.401], [7.866, 1.173, 6.255], [10.125, 0.709, 9.828], [5.864, 6.773, 8.214], [4.258, 8.305, 9.454], [6.627, 9.375, 8.655], [3.355, 1.506, 1.436], [1.761, 9.665, 8.615], [4.855, 0.826, 9.054], [5.829, 7.638, 3.112], [7.69, 7.419, 0.401], [3.768, 6.981, 4.516], [7.871, 4.556, 2.563], [2.016, 8.92, 5.464], [2.823, 4.191, 0.792], [3.039, 3.149, 4.204]], "Si": [[6.589, 3.965, 3.378], [6.34, 0.343, 9.52], [4.848, 6.408, 3.495], [1.227, 7.903, 1.464], [1.93, 9.509, 3.978], [8.815, 7.014, 5.32], [9.119, 7.4, 10.106], [2.628, 5.456, 1.789], [5.416, 8.331, 8.266], [0.161, 9.943, 8.784], [6.53, 2.017, 5.877], [1.811, 3.118, 5.262], [2.088, 5.173, 7.636], [9.846, 4.581, 9.302], [2.358, 2.59, 0.706], [7.252, 0.245, 2.064]], "Y": [[3.882, 2.382, 7.77], [1.52, 6.702, 4.991], [10.102, 4.127, 2.776], [3.196, 10.262, 10.201], [5.209, 9.174, 4.748], [7.084, 4.941, 7.76], [7.954, 7.389, 2.543], [7.416, 3.275, 0.532], [9.365, 9.967, 5.421], [4.389, 1.719, 3.363], [10.241, 0.595, 1.601], [4.523, 5.919, 9.816]]}}, "structure_relaxed_by_dft": {"cubic_cell_side_angstrom": 10.398, "positions_angstrom": {"Mg": [[2.682, 8.601, 7.288], [8.822, 1.656, 8.027]], "O": [[10.099, 7.822, 5.947], [0.941, 2.545, 1.556], [7.383, 1.526, 9.345], [7.885, 8.301, 4.828], [8.072, 5.931, 6.181], [6.303, 10.382, 0.719], [2.479, 2.067, 9.599], [8.188, 1.585, 1.839], [5.762, 3.155, 2.182], [8.478, 9.544, 2.237], [9.763, 8.627, 9.277], [1.766, 4.647, 6.077], [6.006, 3.057, 7.001], [9.209, 6.123, 9.106], [2.18, 2.137, 6.508], [9.951, 0.106, 7.405], [5.739, 5.147, 4.05], [3.406, 10.042, 3.594], [9.501, 6.328, 3.957], [9.57, 4.223, 0.447], [5.189, 1.054, 5.558], [2.123, 6.748, 7.34], [1.516, 8.078, 3.101], [4.194, 5.854, 2.084], [6.241, 0.197, 3.283], [4.668, 8.788, 6.894], [0.928, 4.665, 8.686], [0.591, 0.004, 3.784], [3.486, 4.621, 8.216], [1.596, 5.344, 2.981], [6.866, 2.877, 4.515], [10.116, 7.312, 1.124], [0.366, 3.072, 4.544], [6.115, 4.539, 9.75], [1.431, 9.396, 0.975], [2.23, 6.767, 0.85], [8.829, 3.652, 8.425], [7.855, 1.178, 6.233], [10.179, 0.748, 9.844], [5.844, 6.767, 8.204], [4.258, 8.302, 9.46], [6.632, 9.357, 8.645], [3.327, 1.516, 1.451], [1.773, 9.69, 8.628], [4.847, 0.793, 9.057], [5.858, 7.61, 3.104], [7.698, 7.409, 0.399], [3.807, 6.987, 4.533], [7.874, 4.548, 2.565], [2.027, 8.907, 5.471], [2.825, 4.207, 0.775], [3.045, 3.111, 4.231]], "Si": [[6.577, 3.947, 3.338], [6.344, 0.326, 9.504], [4.866, 6.397, 3.498], [1.213, 7.898, 1.486], [1.934, 9.505, 3.985], [8.834, 7.018, 5.331], [9.127, 7.414, 10.105], [2.639, 5.458, 1.795], [5.404, 8.331, 8.267], [0.177, 9.977, 8.805], [6.499, 1.986, 5.853], [1.813, 3.114, 5.276], [2.066, 5.173, 7.627], [9.823, 4.611, 9.293], [2.343, 2.604, 0.722], [7.263, 0.233, 2.046]], "Y": [[3.868, 2.386, 7.778], [1.531, 6.707, 5.009], [10.109, 4.159, 2.82], [3.201, 10.273, 10.232], [5.219, 9.163, 4.742], [7.045, 4.926, 7.707], [7.993, 7.391, 2.539], [7.437, 3.278, 0.495], [9.396, 9.962, 5.434], [4.399, 1.73, 3.359], [10.241, 0.611, 1.605], [4.531, 5.902, 9.796]]}}, "run_times": ["a learned potential's quench at 7 K/ps in LAMMPS, 4 melts to a run, 4 runs (399 to 400 atoms): 3,776 to 4,305 s each on 4 vCPUs (AMD EPYC).", "a learned potential's quench of 6 small cells in LAMMPS (77 atoms): 213 s on 4 vCPUs (AMD EPYC).", "r²SCAN relaxation, 6 runs (77 to 82 atoms): 33 to 130 s each on 16 vCPUs (AMD EPYC, Intel Xeon).", "r²SCAN single point, 6 runs (77 to 82 atoms): 8 to 10 s each on 16 vCPUs (AMD EPYC).", "HSE06 single point, 6 runs (77 to 82 atoms): 19 to 24 s each on 16 vCPUs (AMD EPYC)."]}